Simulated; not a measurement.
{"formula": "ScPt12Sn3", "space_group": "P4/mmm", "property": "Bader charges", "method": {"name": "r²SCAN, with Bader's analysis of the density", "program": "our DFT code", "known_error": "In our tests on over 100 crystals, our DFT code's and VASP's mean charges of an element differed by 0.01 e in the median, and by about 0.3 e at most, in perchlorates, where our DFT code's match a calculation with all the electrons."}, "notes": ["Sites are numbered by element in the order of the structure's list, and are given only where an element's atoms differ by 0.05 e or more.", "A Bader charge is not an oxidation state: in a salt it's usually smaller, and in an alloy it also counts how the atoms share the space.", "Our own script averages the atoms' charges, and gives any maximum of the density on a bond between two like atoms of a non-metal or metalloid to those atoms.", "Electrons between the atoms, as in an electride, count as an atom's unless the density has a maximum there.", "The values leave out spin–orbit coupling."], "structure": {"cell": {"a": 4.01, "c": 16.08}, "sites": [["Sc", "1a", 0, 0, 0], ["Pt", "1c", 0.5, 0.5, 0], ["Pt", "1d", 0.5, 0.5, 0.5], ["Pt", "2h", 0.5, 0.5, 0.2496], ["Pt", "4i", 0, 0.5, 0.1221], ["Pt", "4i", 0, 0.5, 0.3744], ["Sn", "1b", 0, 0, 0.5], ["Sn", "2g", 0, 0, 0.2468]], "relaxed_in": "r²SCAN", "starting_structure": "a guess, made by putting other elements into another crystal's structure, and relaxing or resizing it with learned potentials"}, "values": {"mean_charges_e": {"Sc": 1.73, "Pt": -0.45, "Sn": 1.24}, "charges_of_unlike_sites_e": {"Pt1": -0.51, "Pt2": -0.42, "Pt3": -0.44, "Pt4": -0.5, "Pt5": -0.4}, "mean_basin_volumes_Å3": {"Sc": 9.1, "Pt": 17.4, "Sn": 13.5}}, "ground_state": {"method": "r²SCAN", "program": "our DFT code", "energy_above_hull_meV_per_atom": 0, "magnetic_order": "none"}, "run_times": {"this_property": ["Our DFT code, r²SCAN single point with Bader charges (16 atoms, 864 k-points): 18 s on 16 vCPUs (AMD EPYC)."]}}